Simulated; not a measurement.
{"property": "how strain changes a point defect's energies", "host": "rhombohedral LaAlO3", "formula": "LaAlO3", "defect": "Sc on a site of Al", "symbol": "Sc_Al", "method": "Plane-wave PAW DFT, in a supercell of 160 sites with one k-point away from Γ, Gaussian smearing of 0.01 eV and no symmetry, at 0 K and without vibrations, dispersion or spin–orbit coupling. Each charge starts from its own lowest site, structure and spin, which a search of many sites, rebonded shapes and random moves had found in r²SCAN and HSE06, without strain. HSE06 relaxed the atoms to 0.005 eV/Å without strain, and to 0.01 at each strain of the series. DD-r²SCAN, r²SCAN and HSEsol each moved the atoms again, without strain. Each method has its own lattice and elastic constants, and its cutoff's middle is 510 eV in HSE06, 570 eV in DD-r²SCAN, 570 eV in r²SCAN and 570 eV in HSEsol. DD-r²SCAN is a dielectric-dependent global hybrid on r²SCAN, whose 22.6% of exact exchange is the inverse of r²SCAN's optical permittivity. Each relaxed cell was searched for lower electronic states, with an open shell's net spin held. A strained one starts from the unstrained structure and magnetic order, so another form may come lower under strain. Dipoles come from the stress less the perfect supercell's, averaged over the defect's own symmetry. Charged formation energies have Kumagai and Oba's correction, with r²SCAN's static permittivity and its slope in the strain. Their dipoles take the band edge's own slope, in place of the program's estimated offset.", "known_error": "Against measurements, and as a share of their mean size, HSE06 missed the volumes of 12 dopants in Si, Ge, GaAs and diamond by 20% on average, the pressure shifts of 16 levels in Si, Ge, GaAs and InP by 19%, and the traceless dipoles of 6 defects in Si and diamond by 26%, with every clear sign right. Most of those levels' shifts are largely the band's own. No other host was checked, and so no oxide or nitride.", "definitions": "Strain and stress are positive in tension. The conventional cell's a lies along x and its b in the plane of x and y, and tensors are listed as xx, yy, zz, yz, xz and xy. The elastic dipole is minus the formation energy's slope in the strain, with the atoms' chemical potentials fixed. The relaxation volume is that energy's slope in the pressure, where 1 Å³ is 6.24 meV/GPa. It's the crystal's change of volume at a fixed number of sites. An atom's listed neighbours are only its nearest, and may leave out bonds that are over about a tenth longer. A charged defect's values depend on where its electrons go, and have the Fermi level tied to the valence band's top unless they name the conduction band. Where a strain splits either edge, dipoles and slopes take its mean, while the series takes the highest valence state and the lowest conduction one. Under biaxial strain the crystal is a film on the named plane with a free face, and under uniaxial stress a bar along the named direction with free sides, both by linear elasticity. Slopes are for the printed orientation under each equivalent plane or direction. The series takes at each sign the one that lowers the energy most, as if the defect could turn. Each charge is oriented and turned by itself, so the difference of two charges' printed slopes needn't be a level's. The values hold only for the printed form and its copies under the host's symmetry. Any form on an unlike site or along an unlike bond wasn't strained, though it can lie close in energy and have slopes of the other sign.", "notes": ["This host's stress is far from linear in a strain of 1%, so its elastic constants, and the volumes and slopes that rest on them, are rough.", "All the methods share a supercell and k-point that needn't have the host's symmetry. Where an unpaired electron has nearly equal orbitals to choose from, that can pick one or turn the dipole.", "r²SCAN has no value for the charge +1, since a carrier spread over the supercell.", "At a biaxial strain of -1% in HSE06, the charge +1 may have changed its form, as an atom moved 0.30 Å and its energy is 27 meV higher than the stresses account for.", "The series has no value for the charge +1 at a biaxial strain of -2%, since the whole supercell distorted, so the strained host may not be stable around it.", "At a biaxial strain of -2% in HSE06, the charge 0 may have changed its form, as its energy is 42 meV lower than the stresses account for."], "host_crystal": {"space_group": "R-3c", "a_b_c_Å": {"HSE06": [5.359, 5.359, 13.07], "DD-r²SCAN": [5.341, 5.341, 13.046], "r²SCAN": [5.369, 5.369, 13.111], "HSEsol": [5.32, 5.32, 12.979]}, "volume_per_atom_Å3": {"HSE06": 10.83, "DD-r²SCAN": 10.74, "r²SCAN": 10.91, "HSEsol": 10.6}, "bulk_modulus_GPa": {"HSE06": 200, "DD-r²SCAN": 211, "r²SCAN": 200, "HSEsol": 211}, "elastic_constants_in_HSE06_GPa": {"C11": 333, "C12": 166, "C13": 95, "C14": 47, "C24": -47, "C33": 425, "C44": 115, "C56": 47, "C66": 83}, "band_gap_eV": {"HSE06": 5.46, "DD-r²SCAN": 6.22, "r²SCAN": 4.39, "HSEsol": 5.35}, "gap_under_pressure_meV_per_GPa": {"HSE06": -9.1, "DD-r²SCAN": -8.3, "r²SCAN": -5.9, "HSEsol": -11.1}, "dipole_to_add_per_unit_charge_for_the_conduction_band_in_HSE06_eV": [-3.9, -3.9, 2.6, 0.0, 0.0, 0.0]}, "states": [{"charge": 1, "net_spin_μB": 1, "structure_in_HSE06": {"point_group_within_0.04_Å": "1", "in_words": "One Sc has 6 O at 2.00 to 2.09 Å, and lies on a site of Al, which in the perfect crystal has 6 neighbours at a mean 1.90 Å. The largest moments, in μB, are 0.52 on O and 0.22 on O.", "nearest_atoms_Å": ["Sc 0.00 0.00 0.00", "O -1.52 0.58 -1.17", "O -0.27 1.63 1.13", "O -1.28 -1.05 1.14", "O 0.29 -1.66 -1.12", "O 1.31 1.02 -1.14", "O 1.57 -0.51 1.28", "O 2.84 0.00 3.25"]}, "Bader_charges_and_volumes_in_HSE06": "Sc +2.08 e and 7.3 Å³; the perfect host's Al +2.59 e and 3.1 Å³; the perfect host's La +2.19 e and 16.3 Å³; the perfect host's O -1.59 e and 11.6 Å³", "elastic_dipole_eV": {"HSE06": [17.4, 19.6, 12.8, -2.0, -3.9, -1.3], "DD-r²SCAN": [19.0, 20.4, 13.8, -2.1, -4.3, -0.6], "HSEsol": [18.0, 19.7, 12.9, -2.1, -3.9, -1.2]}, "relaxation_volume_Å3": {"HSE06": 13.4, "DD-r²SCAN": 13.5, "HSEsol": 12.9}, "relaxation_volume_with_the_Fermi_level_at_the_conduction_band_Å3": {"HSE06": 11.9, "DD-r²SCAN": 12.2, "HSEsol": 11.1}, "slopes_of_the_formation_energy": {"meV_per_%_of_biaxial_strain": {"(0 0 1)": {"HSE06": -312, "DD-r²SCAN": -333, "HSEsol": -318}}, "meV_per_%_of_strain_under_uniaxial_stress": {"[1 0 0]": {"HSE06": -65, "DD-r²SCAN": -81, "HSEsol": -60}, "[1 1 0]": {"HSE06": -75, "DD-r²SCAN": -91, "HSEsol": -66}, "[0 1 0]": {"HSE06": -67, "DD-r²SCAN": -62, "HSEsol": -50}}}}, {"charge": 0, "net_spin_μB": 0, "structure_in_HSE06": {"point_group_within_0.1_Å": "-3", "in_words": "One Sc has 6 O at 2.02 Å, and lies on a site of Al, which in the perfect crystal has 6 neighbours at a mean 1.90 Å.", "nearest_atoms_Å": ["Sc 0.00 0.00 0.00", "O 1.55 -0.60 1.15", "O -1.55 0.60 -1.15", "O -0.26 1.63 1.15", "O 0.26 -1.64 -1.15", "O -1.29 -1.04 1.15", "O 1.29 1.04 -1.15"]}, "Bader_charges_and_volumes_in_HSE06": "Sc +2.08 e and 7.3 Å³", "elastic_dipole_eV": {"HSE06": [16.5, 16.5, 14.3, 0.0, 0.0, 0.0], "DD-r²SCAN": [17.4, 17.4, 15.1, 0.0, 0.0, 0.0], "r²SCAN": [16.4, 16.4, 14.3, 0.0, 0.0, 0.0], "HSEsol": [16.8, 16.8, 14.5, 0.0, 0.0, 0.0]}, "relaxation_volume_Å3": {"HSE06": 12.6, "DD-r²SCAN": 12.6, "r²SCAN": 12.6, "HSEsol": 12.2}, "slopes_of_the_formation_energy": {"meV_per_%_of_biaxial_strain": {"(0 0 1)": {"HSE06": -265, "DD-r²SCAN": -281, "r²SCAN": -264, "HSEsol": -270}}, "meV_per_%_of_strain_under_uniaxial_stress": {"[1 0 0], [1 1 0], [0 1 0]": {"HSE06": -58, "DD-r²SCAN": -66, "r²SCAN": -59, "HSEsol": -50}}}}], "levels": [{"transition": "(+1/0)", "above_the_valence_band_eV": {"HSE06": 0.11, "DD-r²SCAN": 0.52, "HSEsol": 0.07}, "growth_of_its_distance_from_the_valence_band_meV_per_GPa": {"HSE06": -5, "DD-r²SCAN": -5, "HSEsol": -4}, "growth_of_its_distance_from_the_conduction_band_meV_per_GPa": {"HSE06": -4, "DD-r²SCAN": -3, "HSEsol": -7}}], "agreement_of_the_methods": "Each of the defect's volumes and slopes has 3 to 4 methods. Of the 11 that aren't close to zero, they agree on every sign, and their range is a median 23% of the largest size. They agree on the order of the charges' volumes.", "series_in_HSE06": {"hydrostatic_pressure": {"volume_change_%": [-1.5, 0.0, 1.5], "pressure_GPa": [3.1, 0.0, -2.89], "band_gap_eV": [5.426, 5.456, 5.486], "charge_+1": {"change_in_formation_energy_meV": [254, 0, -246], "the_same_at_the_conduction_band_meV": [224, 0, -216], "mean_distance_from_Sc_to_its_6_nearest_O_Å": [2.012, 2.024, 2.036]}, "charge_0": {"change_in_formation_energy_meV": [241, 0, -231], "mean_distance_from_Sc_to_its_6_nearest_O_Å": [2.005, 2.016, 2.028]}, "(+1/0)_above_the_valence_band_eV": [0.098, 0.112, 0.127]}, "biaxial_strain_on_(0 0 1)": {"strain_%": [-2.0, -1.0, 0.0, 1.0, 2.0], "stress_GPa": [-9.81, -4.72, 0.0, 4.4, 8.5], "volume_change_per_unit_strain": 1.55, "band_gap_eV": [5.244, 5.36, 5.456, 5.516, 5.526], "rise_of_the_valence_top_beyond_its_mean_slope_meV": [13, 3, 0, 23, 87], "charge_+1": {"change_in_formation_energy_meV": [null, 263, 0, -286, -524], "the_same_at_the_conduction_band_meV": [null, 166, 0, -226, -454], "mean_distance_from_Sc_to_its_6_nearest_O_Å": [null, 2.006, 2.024, 2.038, 2.052]}, "charge_0": {"change_in_formation_energy_meV": [485, 269, 0, -258, -505], "mean_distance_from_Sc_to_its_6_nearest_O_Å": [1.994, 2.003, 2.016, 2.03, 2.043]}, "(+1/0)_above_the_valence_band_eV": [null, 0.118, 0.112, 0.14, 0.131]}, "uniaxial_stress_along_[1 0 0]_unless_another_is_named": {"strain_%": [-1.0, 0.0, 1.0], "stress_GPa": [-2.82, 0.0, 3.0], "volume_change_per_unit_strain": 0.34, "band_gap_eV": [4.99, 5.456, 5.163], "rise_of_the_valence_top_beyond_its_mean_slope_meV": [78, 0, 32], "charge_+1": {"direction": ["[1 0 0]", null, "[1 1 0]"], "change_in_formation_energy_meV": [153, 0, -39], "the_same_at_the_conduction_band_meV": [-313, 0, -332], "mean_distance_from_Sc_to_its_6_nearest_O_Å": [2.02, 2.024, 2.027]}, "charge_0": {"change_in_formation_energy_meV": [56, 0, -62], "mean_distance_from_Sc_to_its_6_nearest_O_Å": [2.013, 2.016, 2.019]}, "(+1/0)_above_the_valence_band_eV": [0.014, 0.112, 0.089]}}, "run_times": ["HSE06 relaxation and search for lower states of the perfect supercell, in the DFT code (160 atoms): 37 s on one H200.", "HSE06 relaxation and search for lower states, in the DFT code, 3 runs (160 atoms): 31 to 39 s each on one H100.", "HSE06 relaxations and searches for lower states under strain of the perfect supercell, in the DFT code, 4 runs (160 atoms): 50 to 96 s each on one H200.", "HSE06 relaxations and searches for lower states under strain, in the DFT code, 2 runs (160 atoms): 190 to 266 s each on one H100.", "DD-r²SCAN relaxation and search for lower states of the perfect supercell, in the DFT code (160 atoms): 49 s on one H200.", "DD-r²SCAN relaxation and search for lower states, in the DFT code, 2 runs (160 atoms): 42 to 53 s each on one H100.", "r²SCAN relaxation and search for lower states of the perfect supercell, in the DFT code (160 atoms): 339 s on 8 vCPUs (AMD EPYC).", "r²SCAN relaxation and search for lower states, in the DFT code, 2 runs (160 atoms): 315 to 659 s each on 8 vCPUs (AMD EPYC 9755).", "HSEsol relaxation and search for lower states of the perfect supercell, in the DFT code (160 atoms): 37 s on one H200.", "HSEsol relaxation and search for lower states, in the DFT code, 2 runs (160 atoms): 52 to 57 s each on one H100."]}